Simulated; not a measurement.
{"property": "ideal tensile strength", "host": "TiAl", "host_structure": "L1₀", "load": "tension along [1 1 1]", "series": ["Ideal strengths of L1₀ TiAl", "The ideal strength of L1₀ crystals in tension along [1 1 1]"], "definition": "The crystal is stretched along [1 1 1], which is z, with its atoms and the other five stresses relaxed. The x axis is along [1 -1 0]. The ideal strength is the first peak of the true stress against the engineering strain, along a path that keeps the cell's periodicity and the symmetry that the load leaves. It is an upper bound for a crystal with no defects, and real ones usually fail far below it.", "method": "r²SCAN, PBEsol and RPBE each relaxed the crystal and followed its own path, in VASP 6.6.1 (a patched build), in a cell of 2 atoms with 4,500 k-points and Methfessel–Paxton smearing of 0.2 eV. All values are from plane waves to 600 eV and the PAW datasets Ti_sv_GW and Al. Stresses were corrected for the basis's Pulay stress. An optimiser of ours relaxed whatever the load's symmetry leaves free, until what was left should change the stress by about 1% or 0.02 GPa, though a point, even the peak, can be some 6% high where the crystal is about to give way. The highest point was then nudged, within that symmetry, and relaxed again more tightly. A fall of under 2% or 0.12 GPa isn't counted as a peak. The peak is the highest calculated point, so its strain can be off by half a step, and its stress can be about 2% low. The runs had no spin, and at the highest stress a start from parallel moments found no lower state. r²SCAN's path was tested near its highest stress, and further back if it was unstable there. The test took the phonons by finite displacements (Phonopy), at the 16 wavevectors of a supercell of 32 atoms with 128 k-points, and long waves in every direction from the elastic constants under that stress. It misses instabilities at other wavevectors, and any that has healed by that strain. Wavevectors are in the conventional cell's reciprocal vectors. There is no spin–orbit coupling, zero-point motion or temperature.", "known_errors": "On the cases calculated so far, the main method missed its check against published measurements, most of them taken from abstracts or at second hand: the limit in tension should be at least the strength of the best whiskers, nanowires and sheets, and was 2.4 times that at the median of 31 axes. But it was over 10% below in 5, mostly fcc metals along [1 1 0], whose measurements are themselves doubtful. Over all, the order was right in 84% of the pairs whose measurements differ by over 30%. In a sample of cases, a finer k-mesh with less smearing moved most peaks by under 1%, but several metals' by up to 7%. Where a curve pauses, the mesh can also decide whether that pause counts as the first peak, and so change the value severalfold. Single points in a second code, our DFT code, on the same structures gave most peak stresses within 2%, and all over 1 GPa within 6%. A metal's first slope is less certain than its peak. ", "peak_stress_GPa": {"r2SCAN": 21.5, "PBEsol": 20.9, "RPBE": 18.8}, "agreement": "The methods span 2.7 GPa, or 13% of their mean size.", "strain_at_the_peak_percent": {"r2SCAN": 15.9, "PBEsol": 15.0, "RPBE": 15.9}, "how_the_path_ends": {"r2SCAN and RPBE": "The stress falls steeply or the crystal gives way between the peak and a strain of 16.2%.", "PBEsol": "The stress falls steeply or the crystal gives way between the peak and a strain of 15.3%."}, "earlier_instability": "In r²SCAN the path becomes unstable at about 10.9% strain and 18.4 GPa, which is 86% of its highest stress, by a soft phonon at q = (0.5, 0.5, 0.5). Beyond that the crystal would leave this path. It may fail there, or turn into a less symmetric form that carries more, which wasn't followed.", "peak_stress_over_modulus_under_this_load_r2SCAN": 0.09, "unstrained_crystal": {"space_group": "P4/mmm (123)", "conventional_cell_to_which_the_indices_refer": {"r2SCAN": {"a_ang": 3.975, "c_ang": 4.062}, "PBEsol": {"a_ang": 3.955, "c_ang": 4.04}, "RPBE": {"a_ang": 4.024, "c_ang": 4.104}}, "modulus_under_this_load_from_the_elastic_constants_r2SCAN_GPa": 239, "the_same_from_a_parabola_through_the_path's_first_three_points_r2SCAN_GPa": 239, "structure_r2SCAN": {"cell_ang": [[2.811, 0.0, 0.0], [0.0, 1.646, 2.278], [0.0, -3.293, 2.379]], "atoms_ang": ["Ti 0.000 0.000 0.000", "Al 1.405 -0.823 2.329"]}}, "path_r2SCAN": {"columns": ["strain_percent", "stress_GPa", "energy_meV_per_atom", "volume_change_percent", "strain_along_x_percent", "strain_along_y_percent", "the_Ti–Ti_bond_that_stretches_most_ang"], "rows": ["0.0 | 0.0 | 0.0 | 0.0 | 0.0 | 0.0 | 2.811", "1.0 | 2.33 | 1.2 | 0.7 | -0.3 | 0.0 | 2.832", "2.5 | 5.62 | 7.2 | 1.7 | -0.7 | 0.0 | 2.864", "5.0 | 10.5 | 27.4 | 3.5 | -1.3 | -0.1 | 2.919", "7.5 | 14.4 | 58.2 | 5.3 | -1.9 | -0.2 | 2.977", "10.0 | 17.5 | 97.4 | 7.1 | -2.4 | -0.2 | 3.043", "12.5 | 19.9 | 142.9 | 8.9 | -2.9 | -0.4 | 3.115", "15.0 | 21.3 | 192.9 | 10.5 | -3.2 | -0.8 | 3.206", "15.6 | 21.4 | 205.7 | 10.8 | -3.2 | -0.9 | 3.234", "15.9 | 21.5 | 212.1 | 11.0 | -3.2 | -1.1 | 3.25"]}, "tests_of_stability_r2SCAN": {"columns": ["strain_percent", "lowest_phonon", "stiffness_of_the_softest_long_wave_GPa"], "rows": ["10.0 | 1.27 THz at q = (0.5, 0.5, 0.5) | 24.6", "12.5 | 1.65i THz at q = (0.5, 0.5, 0.5) | 15.5", "15.0 | 2.57i THz at q = (0.5, 0.5, 0.5) | 4.1"]}, "path_PBEsol_strain_percent_and_stress_GPa": "0.0 0.0; 1.0 2.23; 2.5 5.4; 5.0 10.1; 7.5 14.0; 10.0 17.1; 12.5 19.5; 15.0 20.9", "path_RPBE_strain_percent_and_stress_GPa": "0.0 0.0; 1.0 2.03; 2.5 4.88; 5.0 9.1; 7.5 12.5; 10.0 15.3; 12.5 17.3; 15.0 18.8; 15.6 18.8; 15.9 18.8", "at_the_highest_stress_r2SCAN": {"space_group": "P2/m (10)", "stresses_xx_yy_zz_yz_xz_xy_GPa_tension_positive": [0.01, 0.02, 21.5, 0.0, 0.0, 0.0], "bonds_in_the_cell_with_their_lengths_unstrained_and_here_ang": ["1 Ti–Ti: 2.81 to 3.25", "1 Al–Al: 2.81 to 3.25", "4 Ti–Al: 2.84 to 3.06", "4 Ti–Al: 2.84 to 2.80", "1 Ti–Ti: 2.81 to 2.72", "1 Al–Al: 2.81 to 2.72"], "structure": {"cell_ang": [[2.72, 0.0, 0.0], [0.0, 1.629, 2.813], [0.0, -3.258, 2.415]], "atoms_ang": ["Ti 0.000 0.000 0.000", "Al 1.360 -0.814 2.614"]}}, "run_times": ["r²SCAN relaxation of the crystal, in VASP (2 atoms): 382 s on 16 vCPUs (AMD EPYC).", "r²SCAN relaxations along the path, in VASP, 4 runs (2 atoms): 686 to 1,928 s each on 16 vCPUs (AMD EPYC, Intel Xeon).", "r²SCAN single point at the peak, and a trial of moments, in VASP (2 atoms): 544 s on 16 vCPUs (AMD EPYC).", "r²SCAN phonons and stiffness of the unstrained crystal, in VASP (32 atoms): 2,165 s on 32 vCPUs (AMD EPYC).", "r²SCAN phonons and stiffness of the strained crystal, in VASP, 3 runs (32 atoms): 12,115 to 20,129 s each on 32 vCPUs (Intel Xeon).", "PBEsol relaxation of the crystal, in VASP (2 atoms): 45 s on 16 vCPUs (AMD EPYC).", "PBEsol relaxations along the path, in VASP, 2 runs (2 atoms): 124 to 1,414 s each on 16 vCPUs (AMD EPYC, Intel Xeon).", "RPBE relaxation of the crystal, in VASP (2 atoms): 51 s on 16 vCPUs (AMD EPYC).", "RPBE relaxations along the path, in VASP (2 atoms): 999 s on 16 vCPUs (AMD EPYC)."]}